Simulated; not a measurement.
{"series": "Pairs of an interstitial O with a defect on a site of Ga in crystalline InGaZnO4 with Ga and Zn ordered, at the charge +1", "what_changes": "the partner", "about": "These values are gathered from the members' own records, and the series may have further members that aren't given here. A pair of members is compared in the methods that have both. The methods disagree on it if two put it in opposite orders, each by more than any stated margin, and it's otherwise too close to tell if one is within that margin. Signs are counted likewise. A percentage is null where the mean size is within the margin. Agreement between methods doesn't show that they're right.", "quantities": [{"quantity": "the relaxation volume with the Fermi level tied to the conduction band's edge, in Å³", "methods_and_checks": ["Plane-wave PAW DFT, from supercells' stresses, with each method on its own lattice. Against measurements, and as a share of their mean size, HSE06 missed the volumes of 12 dopants in Si, Ge, GaAs and diamond by 20% on average, the pressure shifts of 16 levels in Si, Ge, GaAs and InP by 19%, and the traceless dipoles of 6 defects in Si and diamond by 26%, with every clear sign right. Most of those levels' shifts are largely the band's own. No other host was checked, and so no oxide or nitride."], "members": [{"member": "Al on a site of Ga", "HSE06": 14.3, "DD-r²SCAN": 13.6, "r²SCAN": 13.0}, {"member": "Si on a site of Ga", "HSE06": 9.2, "DD-r²SCAN": 9.0, "r²SCAN": 9.0, "HSEsol": 9.0}], "agreement": {"margin": 0.7, "all methods": {"on_each_member's_sign": {"agree": 2, "disagree": 0}, "on_each_pair's_order": {"agree": 1, "disagree": 0}}, "DD-r²SCAN against HSE06": {"on_each_member's_sign": {"agree": 2, "disagree": 0}, "on_each_pair's_order": {"agree": 1, "disagree": 0}, "mean_difference": -0.45, "mean_absolute_difference_as_percent_of_the_mean_size": 3.8, "mean_absolute_difference_in_changes_between_members_as_percent_of_their_mean_size": 9.8}, "r²SCAN against HSE06": {"on_each_member's_sign": {"agree": 2, "disagree": 0}, "on_each_pair's_order": {"agree": 1, "disagree": 0}, "mean_difference": -0.75, "mean_absolute_difference_as_percent_of_the_mean_size": 6.4, "mean_absolute_difference_in_changes_between_members_as_percent_of_their_mean_size": 21.6}}}]}